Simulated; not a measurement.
{"material": "P-31m SrSb₂O₆(10-12) on P3₁21 Se(10-10)", "family": "junctions of semiconductors and insulators", "design": {"substrate": "Se", "film": "SrSb2O6", "fit": 1}, "method": "One abrupt interface between two stoichiometric slabs in vacuum, at 0 K, with the film strained to the substrate. Indices are on the axes of each space group's standard setting. Each crystal was relaxed beforehand in r²SCAN+rVV10 in VASP. The learned potential PET-MAD ranked its faces and endings, and with D3 chose the arrangement, and but for magnetic metals and some other magnets set the film's thinning and inner displacements and each slab's far face, which DFT holds as they are. r²SCAN+rVV10 in our DFT code (PAW, 480 eV, dipole correction) relaxed up to 6 Å on each side of the interface, and the same atoms of each slab alone, for up to three pairs of endings. The values are those of the pair with the highest work of separation less the cost of its two cuts, which is the potential's less what the bare slabs gain in DFT. Band edges are those of the unstrained bulk crystals in HSE06, plus any spin–orbit shift from r²SCAN in VASP, lined up by the atoms' potentials in each slab's middle, and followed to the interface along any field there.", "check_against_measurements": {"summary": "The valence offsets were compared with published measurements on 103 pairs, whatever face was measured, and the conduction offsets on 40, many of them derived from measured gaps. They were 0.91 and 0.93 eV off (root mean square). Half of the valence offsets were within 0.38 eV, but 19 missed by over 1 eV, and the worst by 3.9 eV. Sorted afterwards, those with a face that is said to be made neutral by a partly filled plane, or with a warning of a field, did no better than predicting no change, and those with a gap of over 6 eV were about 1.2 eV off. The work and the dipole are unchecked. About a fifth of the library was added after this comparison: most of its magnets, ordered alloys and semimetals, every crystal of over 24 atoms, and those with Pr, Nd or a noble gas.", "properties": {"valence offset": {"bar": "missed, with a mean error in a change of 0.92 eV, against a bar of 0.35 and 1.76 for predicting no change", "least_change_taken_as_resolved": "0.95 eV"}, "conduction offset": {"bar": "missed, with a mean error in a change of 0.70 eV, against a bar of 0.35 and 1.42 for predicting no change", "least_change_taken_as_resolved": "0.95 eV"}}}, "warnings": ["Nothing tests how far the two crystals would react in time, or whether this interface could be grown. Other faces, endings or oxygen contents can give very different values."], "caution": "Some of these results are doubtful; see the notes after them.", "substrate": {"formula": "Se", "space_group": "P3_121", "lattice_lengths_A": [4.312, 4.312, 5.031], "face": "(10-10)", "cells_in_the_ending": 1, "outer_planes_before_relaxing": "Se, Se at 0.9 Å, Se at 1.7 Å", "hse06_gap_eV": 1.57, "r2scan_rvv10_gap_without_spin_orbit_coupling_eV": 1.09, "spin_orbit_coupling_included": true, "bare_ionisation_energy_eV": 5.42, "bare_electron_affinity_eV": 3.85}, "film": {"formula": "SrSb2O6", "space_group": "P-31m", "lattice_lengths_A": [5.286, 5.286, 5.347], "face": "(10-12)", "cells_in_the_ending": 1, "outer_planes_before_relaxing": "SbO, O at 0.5 Å, SrO₂ at 1.0 Å, SbO at 1.6 Å", "on_the_relaxed_bare_face": "each element's outermost atom lies at a depth of 0.0 Å for O, 0.8 Å for Sb and 1.2 Å for Sr", "note": "The lattice lengths are the unstrained crystal's, and the bare levels the strained film's.", "hse06_gap_eV": 4.86, "r2scan_rvv10_gap_without_spin_orbit_coupling_eV": 3.7, "spin_orbit_coupling_included": true, "bare_ionisation_energy_eV": 8.79, "bare_electron_affinity_eV": 3.93}, "fit": "2 cells of SrSb₂O₆(10-12) on 5 of Se(10-10), with [1-210] along [0001], in 108.5 Å² and 234 atoms; the film is strained by +1.7% and −4.8% in the plane and +2.1% along its normal", "values": {"valence_offset_eV": -2.54, "conduction_offset_eV": 0.74, "work_of_separation_J_per_m2": 0.48, "shortest_distance_across_A": 1.67, "interface_dipole_eV": 0.83, "alignment": "straddling (type I), with the lower conduction edge in Se and the higher valence edge in Se"}, "standard_errors": {}, "definitions": {"valence_offset_eV": "The film's valence edge less the substrate's.", "conduction_offset_eV": "The film's conduction edge less the substrate's.", "work_of_separation_J_per_m2": "The energy to part the interface into two relaxed slabs, with the film still strained.", "shortest_distance_across_A": "The shortest distance between an atom of the substrate and one of the film.", "interface_dipole_eV": "How far joining raises the film's levels against the substrate's, from where a common vacuum level puts them."}, "search": ["the learned potential PET-MAD, with D3's dispersion, relaxed 32 placings, and has a work of separation of 0.50 J/m² for this one", "Se ends, before relaxing and in one cell of its face, in Se, Se at 0.9 Å, Se at 1.7 Å", "SrSb₂O₆ ends, before relaxing and in one cell of its face, in SbO, O at 0.5 Å, SrO₂ at 1.0 Å, SbO at 1.6 Å"], "other_endings": [], "bonding": "shortest distance across 1.67 Å (O–Se, the film's atom first); contacts within 1.17 times their covalent radii and 0.7 Å of both atoms' shortest: O–Se 0.9 per nm² at 1.67 Å, Sb–Se 0.9 per nm² at 3.03 Å, Sr–Se 1.8 per nm² at 3.46–3.51 Å", "structure": {"cell_A": [[0.0, 5.031, 0.0], [-21.56, 0.0, 0.0], [0.0, 0.0, 56.0]], "symbols": "Se Se Se Se Se Se Se Se Se Se Se Se Se Se Se Se Se Se Se Se Se Se Se Se Se Se Se Se Se Se Se Se Se Se Se Se Se Se Se Se Se Se Se Se Se Se Se Se Se Se Se Se Se Se Se Se Se Se Se Se Se Se Se Se Se Se Se Se Se Se Se Se Se Se Se Se Se Se Se Se Se Se Se Se Se Se Se Se Se Se O Sb O O Sr O O Sb O O Sb O O Sr O O Sb O O Sb O O Sr O O Sb O O Sb O O Sr O O Sb O O Sb O O Sr O O Sb O O Sb O O Sr O O Sb O O Sb O O Sr O O Sb O O Sb O O Sr O O Sb O O Sb O O Sr O O Sb O O Sb O O Sr O O Sb O O Sb O O Sr O O Sb O O Sb O O Sr O O Sb O O Sb O O Sr O O Sb O O Sb O O Sr O O Sb O O Sb O O Sr O O Sb O O Sb O O Sr O O Sb O", "substrate_atoms": 90, "positions_from_the_learned_potential_A": [[-14.65, 4.93, 7.58], [-16.06, 1.6, 8.36], [-14.63, 3.26, 9.27], [-16.79, 5.02, 11.46], [-13.92, 1.68, 12.3], [-16.76, 3.35, 13.15], [-14.6, 0.0, 15.19], [-16.07, 1.68, 16.04], [-14.6, 3.35, 16.89], [-16.76, 0.0, 18.92], [-13.92, 1.68, 19.77], [-16.76, 3.35, 20.62], [-14.6, 0.0, 22.66], [-16.03, 1.68, 23.56], [-14.58, 3.38, 24.37], [-17.14, 4.85, 26.82], [-14.11, 1.71, 27.02], [-17.15, 3.2, 28.7], [-10.33, 4.93, 7.58], [-11.75, 1.6, 8.36], [-10.32, 3.26, 9.27], [-12.48, 5.02, 11.46], [-9.61, 1.68, 12.3], [-12.44, 3.35, 13.15], [-10.29, 0.0, 15.19], [-11.76, 1.68, 16.04], [-10.29, 3.35, 16.89], [-12.44, 0.0, 18.92], [-9.61, 1.68, 19.77], [-12.44, 3.35, 20.62], [-10.29, 0.0, 22.66], [-11.72, 1.68, 23.56], [-10.28, 3.37, 24.36], [-12.52, 5.0, 26.67], [-9.3, 1.75, 27.84], [-12.93, 3.32, 28.28], [-6.02, 4.93, 7.58], [-7.44, 1.6, 8.36], [-6.0, 3.26, 9.27], [-8.17, 5.02, 11.46], [-5.29, 1.68, 12.3], [-8.13, 3.35, 13.15], [-5.98, 0.0, 15.19], [-7.45, 1.68, 16.04], [-5.98, 3.35, 16.89], [-8.13, 0.0, 18.92], [-5.29, 1.68, 19.77], [-8.13, 3.35, 20.62], [-5.98, 0.0, 22.66], [-7.41, 1.67, 23.57], [-5.98, 3.37, 24.37], [-7.97, 0.06, 26.86], [-4.91, 1.94, 27.55], [-7.73, 3.43, 28.56], [-1.71, 4.93, 7.58], [-3.13, 1.6, 8.36], [-1.69, 3.26, 9.27], [-3.86, 5.02, 11.46], [-0.98, 1.68, 12.3], [-3.82, 3.35, 13.15], [-1.66, 0.0, 15.19], [-3.14, 1.68, 16.04], [-1.66, 3.35, 16.89], [-3.82, 0.0, 18.92], [-0.98, 1.68, 19.77], [-3.82, 3.35, 20.62], [-1.66, 0.0, 22.66], [-3.14, 1.68, 23.48], [-1.7, 3.36, 24.35], [-3.64, 0.17, 26.54], [-0.86, 1.74, 27.3], [-3.33, 3.61, 28.25], [-18.96, 4.93, 7.58], [-20.38, 1.6, 8.36], [-18.94, 3.26, 9.27], [-21.1, 5.02, 11.46], [-18.23, 1.68, 12.3], [-21.07, 3.35, 13.15], [-18.91, 0.0, 15.19], [-20.39, 1.68, 16.04], [-18.91, 3.35, 16.89], [-21.07, 0.0, 18.92], [-18.23, 1.68, 19.77], [-21.07, 3.35, 20.62], [-18.91, 0.0, 22.66], [-20.41, 1.68, 23.45], [-18.97, 3.35, 24.32], [-21.07, 0.05, 26.29], [-18.61, 1.46, 27.55], [-20.98, 3.43, 28.03], [-7.55, 2.44, 48.35], [-5.74, 2.8, 47.69], [-4.28, 3.69, 48.42], [-20.22, 4.6, 47.54], [-2.19, 2.94, 47.22], [-4.92, 1.33, 46.91], [-21.23, 2.11, 46.97], [-19.42, 3.03, 46.73], [-6.75, 3.66, 46.24], [-1.24, 4.95, 46.04], [-20.85, 0.49, 45.9], [-8.32, 1.42, 45.64], [-2.64, 2.17, 45.03], [-6.05, 0.55, 44.92], [-20.12, 3.91, 45.03], [-3.65, 4.66, 44.49], [-1.89, 0.54, 44.23], [-0.01, 1.15, 44.12], [-5.17, 2.45, 43.59], [-3.29, 3.07, 43.38], [-1.53, 3.98, 43.13], [-6.7, 4.68, 42.71], [-20.78, 3.07, 42.63], [-2.53, 1.47, 42.55], [-7.69, 2.17, 42.12], [-5.93, 3.07, 41.86], [-4.05, 3.7, 41.67], [-19.98, 4.96, 41.24], [-7.32, 0.56, 41.04], [-5.56, 1.46, 40.79], [-21.5, 2.16, 40.35], [-3.24, 0.56, 40.27], [-6.55, 3.98, 40.2], [-0.93, 4.68, 39.76], [-20.73, 0.56, 39.5], [-8.07, 1.19, 39.31], [-2.44, 2.45, 38.88], [-0.56, 3.07, 38.69], [-20.36, 3.98, 38.43], [-3.95, 4.68, 37.99], [-7.26, 3.07, 37.92], [-21.35, 1.47, 37.84], [-4.95, 2.17, 37.41], [-3.19, 3.07, 37.15], [-1.31, 3.7, 36.95], [-6.46, 4.96, 36.53], [-4.58, 0.56, 36.33], [-2.82, 1.46, 36.07], [-7.97, 2.16, 35.64], [-0.5, 0.56, 35.56], [-3.8, 3.99, 35.49], [-19.75, 4.69, 35.07], [-7.2, 0.57, 34.8], [-5.33, 1.2, 34.6], [-21.29, 2.5, 34.1], [-19.41, 3.1, 33.97], [-6.85, 4.0, 33.71], [-1.23, 4.78, 33.21], [-4.49, 3.14, 33.24], [-7.84, 1.48, 33.15], [-2.21, 2.25, 32.61], [-0.47, 3.18, 32.34], [-20.1, 3.77, 32.2], [-3.83, 0.07, 31.89], [-1.91, 0.64, 31.52], [-0.1, 1.56, 31.25], [-5.42, 2.51, 31.11], [-19.21, 0.82, 30.94], [-1.14, 4.08, 30.7], [-6.34, 0.04, 29.89], [-4.77, 0.94, 30.37], [-2.88, 1.25, 29.84], [-18.33, 2.44, 48.35], [-16.52, 2.8, 47.69], [-15.06, 3.69, 48.42], [-9.44, 4.6, 47.54], [-12.97, 2.94, 47.22], [-15.7, 1.33, 46.91], [-10.45, 2.11, 46.97], [-8.64, 3.03, 46.73], [-17.53, 3.66, 46.24], [-12.02, 4.95, 46.04], [-10.07, 0.49, 45.9], [-19.1, 1.42, 45.64], [-13.42, 2.17, 45.03], [-16.83, 0.55, 44.92], [-9.34, 3.91, 45.03], [-14.43, 4.66, 44.49], [-12.67, 0.54, 44.23], [-10.79, 1.15, 44.12], [-15.95, 2.45, 43.59], [-14.07, 3.07, 43.38], [-12.31, 3.98, 43.13], [-17.48, 4.68, 42.71], [-10.0, 3.07, 42.63], [-13.31, 1.47, 42.55], [-18.47, 2.17, 42.12], [-16.71, 3.07, 41.86], [-14.83, 3.7, 41.67], [-9.2, 4.96, 41.24], [-18.1, 0.56, 41.04], [-16.34, 1.46, 40.79], [-10.72, 2.16, 40.35], [-14.02, 0.56, 40.27], [-17.33, 3.98, 40.2], [-11.71, 4.68, 39.76], [-9.95, 0.56, 39.5], [-18.85, 1.19, 39.31], [-13.22, 2.45, 38.88], [-11.34, 3.07, 38.69], [-9.58, 3.98, 38.43], [-14.73, 4.68, 37.99], [-18.04, 3.07, 37.92], [-10.57, 1.47, 37.84], [-15.73, 2.17, 37.41], [-13.97, 3.07, 37.15], [-12.09, 3.7, 36.95], [-17.24, 4.96, 36.53], [-15.36, 0.56, 36.33], [-13.6, 1.46, 36.07], [-18.75, 2.16, 35.64], [-11.28, 0.56, 35.56], [-14.62, 3.97, 35.48], [-8.96, 4.69, 35.07], [-17.99, 0.56, 34.81], [-16.12, 1.2, 34.61], [-10.48, 2.49, 34.16], [-8.6, 3.09, 33.98], [-17.64, 4.0, 33.69], [-11.95, 4.76, 33.29], [-15.35, 2.96, 33.12], [-18.64, 1.49, 33.15], [-12.97, 2.23, 32.73], [-11.23, 3.15, 32.42], [-9.3, 3.73, 32.22], [-14.5, 4.95, 31.91], [-12.63, 0.63, 31.63], [-10.85, 1.54, 31.36], [-16.49, 1.79, 30.88], [-8.5, 0.67, 30.98], [-11.83, 4.09, 30.78], [-18.31, 3.83, 29.73], [-15.32, 0.45, 30.15], [-13.53, 1.36, 30.02]], "relaxed_positions_A": [[-14.65, 4.93, 7.58], [-16.06, 1.6, 8.36], [-14.63, 3.26, 9.27], [-16.79, 5.02, 11.46], [-13.92, 1.68, 12.3], [-16.76, 3.35, 13.15], [-14.6, 0.0, 15.19], [-16.07, 1.68, 16.04], [-14.6, 3.35, 16.89], [-16.76, 0.0, 18.92], [-13.92, 1.68, 19.77], [-16.76, 3.35, 20.62], [-14.6, 0.0, 22.66], [-16.05, 1.67, 23.56], [-14.58, 3.37, 24.37], [-17.1, 4.83, 26.82], [-14.15, 1.68, 26.99], [-17.09, 3.19, 28.74], [-10.33, 4.93, 7.58], [-11.75, 1.6, 8.36], [-10.32, 3.26, 9.27], [-12.48, 5.02, 11.46], [-9.61, 1.68, 12.3], [-12.44, 3.35, 13.15], [-10.29, 0.0, 15.19], [-11.76, 1.68, 16.04], [-10.29, 3.35, 16.89], [-12.44, 0.0, 18.92], [-9.61, 1.68, 19.77], [-12.44, 3.35, 20.62], [-10.29, 0.0, 22.66], [-11.74, 1.68, 23.54], [-10.28, 3.37, 24.37], [-12.53, 5.0, 26.57], [-9.32, 1.77, 27.78], [-12.91, 3.33, 28.2], [-6.02, 4.93, 7.58], [-7.44, 1.6, 8.36], [-6.0, 3.26, 9.27], [-8.17, 5.02, 11.46], [-5.29, 1.68, 12.3], [-8.13, 3.35, 13.15], [-5.98, 0.0, 15.19], [-7.45, 1.68, 16.04], [-5.98, 3.35, 16.89], [-8.13, 0.0, 18.92], [-5.29, 1.68, 19.77], [-8.13, 3.35, 20.62], [-5.98, 0.0, 22.66], [-7.44, 1.68, 23.55], [-5.98, 3.37, 24.37], [-7.98, 0.09, 26.77], [-4.91, 1.91, 27.52], [-7.73, 3.46, 28.46], [-1.71, 4.93, 7.58], [-3.13, 1.6, 8.36], [-1.69, 3.26, 9.27], [-3.86, 5.02, 11.46], [-0.98, 1.68, 12.3], [-3.82, 3.35, 13.15], [-1.66, 0.0, 15.19], [-3.14, 1.68, 16.04], [-1.66, 3.35, 16.89], [-3.82, 0.0, 18.92], [-0.98, 1.68, 19.77], [-3.82, 3.35, 20.62], [-1.66, 0.0, 22.66], [-3.15, 1.68, 23.48], [-1.69, 3.36, 24.36], [-3.63, 0.15, 26.49], [-0.9, 1.72, 27.24], [-3.35, 3.58, 28.21], [-18.96, 4.93, 7.58], [-20.38, 1.6, 8.36], [-18.94, 3.26, 9.27], [-21.1, 5.02, 11.46], [-18.23, 1.68, 12.3], [-21.07, 3.35, 13.15], [-18.91, 0.0, 15.19], [-20.39, 1.68, 16.04], [-18.91, 3.35, 16.89], [-21.07, 0.0, 18.92], [-18.23, 1.68, 19.77], [-21.07, 3.35, 20.62], [-18.91, 0.0, 22.66], [-20.41, 1.68, 23.44], [-18.97, 3.35, 24.34], [-21.07, 0.04, 26.22], [-18.55, 1.46, 27.53], [-21.02, 3.44, 27.96], [-7.55, 2.44, 48.32], [-5.75, 2.8, 47.66], [-4.29, 3.69, 48.39], [-20.23, 4.6, 47.52], [-2.2, 2.94, 47.19], [-4.93, 1.33, 46.89], [-21.24, 2.11, 46.95], [-19.43, 3.03, 46.71], [-6.76, 3.66, 46.22], [-1.25, 4.95, 46.01], [-20.86, 0.49, 45.88], [-8.33, 1.42, 45.61], [-2.65, 2.17, 45.01], [-6.06, 0.56, 44.89], [-20.12, 3.92, 45.0], [-3.66, 4.67, 44.46], [-1.89, 0.54, 44.21], [-0.02, 1.15, 44.1], [-5.18, 2.45, 43.56], [-3.3, 3.07, 43.36], [-1.54, 3.98, 43.1], [-6.7, 4.68, 42.68], [-20.79, 3.07, 42.6], [-2.54, 1.47, 42.53], [-7.7, 2.17, 42.09], [-5.94, 3.08, 41.83], [-4.06, 3.7, 41.64], [-19.98, 4.96, 41.21], [-7.33, 0.56, 41.02], [-5.56, 1.46, 40.76], [-21.5, 2.16, 40.32], [-3.25, 0.56, 40.25], [-6.56, 3.99, 40.17], [-0.93, 4.69, 39.74], [-20.73, 0.56, 39.48], [-8.07, 1.19, 39.28], [-2.44, 2.45, 38.86], [-0.57, 3.08, 38.66], [-20.36, 3.98, 38.4], [-3.96, 4.68, 37.97], [-7.27, 3.07, 37.89], [-21.36, 1.47, 37.81], [-4.95, 2.17, 37.38], [-3.19, 3.08, 37.12], [-1.31, 3.7, 36.93], [-6.46, 4.96, 36.5], [-4.58, 0.56, 36.3], [-2.82, 1.46, 36.05], [-7.98, 2.16, 35.61], [-0.51, 0.56, 35.53], [-3.8, 4.0, 35.47], [-19.75, 4.69, 35.04], [-7.21, 0.57, 34.78], [-5.33, 1.2, 34.58], [-21.29, 2.49, 34.08], [-19.41, 3.1, 33.94], [-6.85, 4.01, 33.69], [-1.23, 4.77, 33.19], [-4.49, 3.13, 33.23], [-7.84, 1.48, 33.13], [-2.21, 2.24, 32.6], [-0.47, 3.17, 32.32], [-20.11, 3.76, 32.18], [-3.82, 0.06, 31.89], [-1.9, 0.63, 31.5], [-0.1, 1.55, 31.23], [-5.41, 2.49, 31.1], [-19.21, 0.81, 30.92], [-1.13, 4.08, 30.69], [-6.33, 0.03, 29.89], [-4.76, 0.92, 30.38], [-2.88, 1.23, 29.83], [-18.33, 2.44, 48.32], [-16.53, 2.8, 47.66], [-15.07, 3.69, 48.39], [-9.45, 4.6, 47.52], [-12.98, 2.94, 47.19], [-15.71, 1.33, 46.89], [-10.46, 2.11, 46.95], [-8.65, 3.03, 46.71], [-17.54, 3.66, 46.22], [-12.03, 4.95, 46.01], [-10.08, 0.49, 45.88], [-19.11, 1.42, 45.61], [-13.43, 2.17, 45.01], [-16.84, 0.56, 44.89], [-9.34, 3.92, 45.0], [-14.44, 4.67, 44.46], [-12.67, 0.54, 44.21], [-10.8, 1.15, 44.1], [-15.96, 2.45, 43.56], [-14.08, 3.07, 43.36], [-12.32, 3.98, 43.1], [-17.48, 4.68, 42.68], [-10.01, 3.07, 42.6], [-13.32, 1.47, 42.53], [-18.48, 2.17, 42.09], [-16.72, 3.08, 41.83], [-14.84, 3.7, 41.64], [-9.21, 4.96, 41.21], [-18.11, 0.56, 41.02], [-16.34, 1.46, 40.76], [-10.72, 2.16, 40.32], [-14.03, 0.56, 40.25], [-17.34, 3.99, 40.17], [-11.71, 4.69, 39.74], [-9.95, 0.56, 39.48], [-18.85, 1.19, 39.28], [-13.22, 2.45, 38.86], [-11.35, 3.08, 38.66], [-9.58, 3.98, 38.4], [-14.74, 4.68, 37.97], [-18.05, 3.07, 37.89], [-10.58, 1.47, 37.81], [-15.73, 2.17, 37.38], [-13.97, 3.08, 37.12], [-12.09, 3.7, 36.93], [-17.24, 4.96, 36.5], [-15.36, 0.56, 36.3], [-13.6, 1.46, 36.05], [-18.76, 2.16, 35.61], [-11.29, 0.56, 35.53], [-14.62, 3.98, 35.46], [-8.96, 4.69, 35.04], [-18.0, 0.56, 34.78], [-16.13, 1.19, 34.58], [-10.47, 2.5, 34.13], [-8.6, 3.1, 33.96], [-17.65, 4.01, 33.67], [-11.95, 4.75, 33.28], [-15.34, 2.96, 33.11], [-18.63, 1.49, 33.13], [-12.96, 2.22, 32.73], [-11.22, 3.15, 32.4], [-9.3, 3.73, 32.19], [-14.5, 4.95, 31.91], [-12.62, 0.63, 31.62], [-10.85, 1.54, 31.34], [-16.48, 1.78, 30.82], [-8.49, 0.67, 30.95], [-11.82, 4.09, 30.77], [-18.26, 3.82, 29.74], [-15.29, 0.43, 30.14], [-13.52, 1.34, 30.02]], "largest_force_eV_per_A": 0.043}, "notes_on_the_results": {"warnings": ["The joined cell has rearranged, moving an atom of O in SrSb₂O₆ by 1.6 Å, and another search could end elsewhere.", "The crystals have begun to react or mix, and the values include that. These atoms have lost at least half of their shortest bonds to their own crystal, and are bonded to the other: 1 O of SrSb₂O₆ (from Sb to Se)."]}, "run_times": ["structure search with the learned potential PET-MAD and D3 (234 atoms): 1,041 s on 16 vCPUs (AMD EPYC).", "r²SCAN+rVV10 potentials and edges of a bulk crystal in our DFT code, 2 runs (3 to 9 atoms): 5 to 14 s each on 16 vCPUs (AMD EPYC, Intel Xeon).", "HSE06 band edges of a bulk crystal in our DFT code, 2 runs (3 to 9 atoms): 9 to 12 s each on 16 vCPUs (AMD EPYC).", "r²SCAN+rVV10 relaxation of a slab in our DFT code, 3 runs (90 to 234 atoms): 144 to 2,268 s each on 16 vCPUs (AMD EPYC, Intel Xeon).", "r²SCAN+rVV10 single point of a slab in our DFT code, 3 runs (90 to 234 atoms): 70 to 563 s each on 16 vCPUs (AMD EPYC)."]}